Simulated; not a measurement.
{"formula": "Y3Bi2Se", "space_group": "Immm", "property": "Bader charges", "method": {"name": "r²SCAN+rVV10, with Bader's analysis of the density", "program": "our DFT code", "known_error": "In our tests on over 100 crystals, our DFT code's and VASP's mean charges of an element differed by 0.01 e in the median, and by about 0.3 e at most, in perchlorates, where our DFT code's match a calculation with all the electrons."}, "notes": ["A Bader charge is not an oxidation state: in a salt it's usually smaller, and in an alloy it also counts how the atoms share the space.", "Our own script averages the atoms' charges, and gives any maximum of the density on a bond between two like atoms of a non-metal or metalloid to those atoms.", "Electrons between the atoms, as in an electride, count as an atom's unless the density has a maximum there.", "The values leave out spin–orbit coupling."], "structure": {"cell": {"a": 4.322, "b": 6.14, "c": 12.958}, "sites": [["Y", "2a", 0, 0, 0], ["Y", "4i", 0, 0, 0.3431], ["Bi", "4j", 0.5, 0, 0.17], ["Se", "2d", 0.5, 0, 0.5]], "relaxed_in": "r²SCAN+rVV10", "starting_structure": "a guess, made by putting other elements into a known structure and scaling its cell"}, "values": {"mean_charges_e": {"Y": 1.71, "Bi": -1.77, "Se": -1.58}, "mean_basin_volumes_Å3": {"Y": 17.1, "Bi": 43.0, "Se": 34.6}}, "ground_state": {"method": "r²SCAN+rVV10", "program": "our DFT code", "energy_above_hull_meV_per_atom": 19, "magnetic_order": "none"}, "run_times": {"this_property": ["Our DFT code, r²SCAN+rVV10 single point with Bader charges (6 atoms, 540 k-points): 15 s on 4 vCPUs (AMD EPYC)."]}}